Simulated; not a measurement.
{"formula": "GaW4S8", "space_group": "F-43m", "property": "band gap", "method": {"name": "HSE06, without phonons or spin–orbit coupling", "program": "dft", "known_error": "We have no test on such magnets, and in our tests on 44 magnetic insulators of 3d metals HSE06 missed the measured gap by 0.7 eV on average."}, "notes": ["The least direct gap is taken within one spin.", "HSE06 with spin–orbit coupling isn't set up here for magnets.", "Spin–orbit coupling, which is left out, may change this gap.", "An atomic sphere holds only a third to three quarters of a 4d or 5d ion's spin."], "caution": "Some of these results are doubtful; see the notes after them.", "structure": {"cell": {"a": 9.762}, "sites": [["Ga", "4a", 0, 0, 0], ["W", "16e", 0.3981, 0.3981, 0.3981], ["S", "16e", 0.1355, 0.1355, 0.1355], ["S", "16e", 0.6344, 0.6344, 0.6344]], "relaxed_in": "r²SCAN", "starting_structure": "a guess, made by putting other elements into another crystal's structure, and relaxing or resizing it with learned potentials"}, "values": {"band_gap_eV": 0.46, "gap_type": "indirect", "valence_top_at": "X", "conduction_bottom_at": "L", "least_direct_gap_eV": 0.67, "least_direct_gap_at": "L", "band_gap_with_spin_orbit_eV": null, "sizes_of_the_largest_moments_within_atomic_spheres_μB": {"W": 0.16}}, "ground_state": {"method": "r²SCAN", "program": "dft", "energy_above_hull_meV_per_atom": 76, "band_gap_eV": 0.0, "band_gap_with_spin_orbit_eV": 0.0, "magnetic_order": "ferromagnetic"}, "notes_on_the_results": {"notes": ["Both edges belong to the minority spin.", "HSE06's state is the lower of two that were found with the d or f orbitals filled differently, by 10 meV per atom.", "HSE06 can hold up moments and open a false gap in a compound of a 4d or 5d metal that is really a metal, as many ruthenates and molybdates are.", "The remaining notes are on the crystal's structure and ground state.", "DFT often gives a metal weak moments that the real one lacks, so this one's may not be real.", "The ground state's Fermi level lies about 0.1 eV below a gap of about 1.2 eV, with 1 hole between them for every 13 atoms."]}, "run_times": {"this_property": ["HSE06 single point with band energies, 3 runs (13 atoms, 4×4×4 k-mesh, spin-polarised): from 65 s (bands at 1 k-point) to 90 s (bands at 7 k-points) on 16 vCPUs (Intel Xeon), summing to 3.8 min.", "PBEsol+U single point, 2 runs (13 atoms, 16 k-points, spin-polarised): 8 to 10 s each on 4 vCPUs (Intel Xeon).", "PBEsol+U search for the lowest filling of the orbitals (13 atoms, 16 k-points, spin-polarised, light settings): 71 s on 4 vCPUs (Intel Xeon).", "PBEsol+U single point, 3 runs (13 atoms, 16 k-points, spin-polarised): 9 to 19 s each on 4 vCPUs (Intel Xeon), summing to 43 s.", "Together these used 70 vCPU-minutes."]}}